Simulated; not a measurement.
{"property": "local vibrational modes of a defect", "host": "monoclinic HfO₂", "formula": "HfO2", "defect": "N on a site of O paired with Ta on a site of Hf", "symbol": "N_O–Ta_Hf", "charge": "0", "space_group_of_the_host": "P2_1/c", "series": ["Local modes of N on a site of O paired with another defect, in monoclinic HfO₂", "Local modes of N_O–Ta_Hf in monoclinic HfO₂, by charge", "Local modes of N_O–Ta_Hf(0) across hosts"], "method": "Every value is calculated by DFT, and not measured, in the plane-wave PAW program VASP 6.6.1, and is in the meta-GGA r²SCAN unless it's under another method's name. The cell has 96 sites, on the lattice of r²SCAN in our DFT code, with one mean-value k-point, a cutoff of 500 eV and the PAW files Hf_sv_GW, N_GW_new, O_GW_new and Ta_sv_GW. Each run began with a rough one in PBEsol. The form and spin that it starts from were the lowest at this charge in HSE06, in a search of many sites, shapes and spins in our DFT code, on an earlier build, in which this charge is stable for some Fermi levels. That leaves out states whose carrier spreads into the host's bands. Such a search misses a lower form in about 4% of cases. r²SCAN relaxed that start, and moved the light atom (N#1) by ±0.02 Å along three axes. The other force constants began as the perfect supercell's in r²SCAN, with guessed springs for new bonds. Those that a local mode needs were then calculated, by further moves along it, until at least 95% of it lay along calculated moves. That analysis is by our own code. To compare methods, the screened hybrid HSE06 and the GGAs PBEsol and RPBE were each set to relax the defect in that cell, and to move one light atom there along its stiffest axis. All keep that one lattice. Each method's own would change its values. There is no dispersion term, spin–orbit coupling, temperature or zero-point expansion of the lattice.", "lab_check": "For modes of heavier atoms, r²SCAN passed a check against 45 measured lines in semiconductors, with none in an oxide. It found no mode for one. Its harmonic values of the rest were 2.0% off on average and 9% at worst, and its changes between defects in one host were 8% off, with the right sign in 269 of the 270 that were over 3%. HSE06 was about 2% off, and PBEsol and RPBE 3 to 4% too low. Over both H and heavier atoms, 45 isotope shifts were 4.6% off. Most of the measured lines were read in abstracts, reviews and tables, and no mode in a gap of the host's bands was among them.", "known_error": "In 95 defects in oxides, nitrides and other crystals with wide gaps, a cell of about twice this size changed local modes by 0.5% on average and 2.6% at most, but for one that relaxed otherwise. A 2×2×2 k-mesh changed those of about 120 defects by 0.2% on average and 3% at most. Harder PAW files at 950 eV changed 115 defects' modes by 0.5% on average and 7% at most. Moving every atom changed three defects' by at most 0.2%. A mode near a band's edge can count as local in one cell and not in another, and one can be missed if it's weakly localised, above all in a gap, or if it lies mostly on a displaced neighbour. Under 1,000 cm⁻¹ HSE06's values, which come from its forces, are now and then rough. ", "definitions": "A local mode here lies outside the perfect crystal's phonon bands (over 1% above their top, or in a gap and 2.5% clear of them), and has at least 30% of its kinetic energy on the light atoms and their neighbours. The defect's other atoms may have modes of their own, which are given apart, and only where they were calculated and lie over 2% above the bands. The point group is that of the atoms within about 3 Å of the defect, to 0.05 Å. Modes that it makes degenerate are given as one, at their mean, since the cell's shape and its k-points can split them, and can lower the point group too. Wavenumbers are harmonic unless they're called anharmonic, and are for each element's commonest isotope. Whether a mode shows in infrared absorption or Raman scattering isn't calculated. A light atom's force constants and own wavenumbers are with every other atom held, along its three principal axes, and aren't lines of a spectrum. Its quartiles are those of the wavenumbers among which its kinetic energy along that axis is shared once all atoms move. Inside the host's bands these are rough, since they rest mostly on the perfect crystal's force constants, and are no sharp lines. A small v is a vacancy.", "structure_in_r²SCAN": {"shape": "One N lies on a 4-fold site of O, with 1 Ta at 1.98 Å, 3 Hf at 2.17 to 2.25 Å and 4 O at 2.55 to 2.71 Å. One Ta lies on a 7-fold site of Hf, with 1 N at 1.98 Å and 6 O at 1.98 to 2.23 Å. Those two atoms are 1.98 Å apart.", "point_group": "C1", "atoms_Å": {"N#1": "0.000 0.000 0.000", "Ta#2": "0.582 1.361 1.310", "Hf#3": "-1.577 -1.167 0.930", "Hf#4": "-1.153 0.953 -1.653", "Hf#5": "1.015 -1.597 -1.215", "O#6": "-0.530 2.486 -0.260", "O#7": "-2.364 -0.547 -0.965", "O#8": "-0.440 -0.123 2.583", "O#9": "0.399 -0.159 -2.675"}, "largest_force_left_eV/Å": 0.009}, "electrons_in_r²SCAN": {"net_spin_μB": 0, "least_gap_within_one_spin_at_the_k_point_eV": 4.24, "energies_of_other_net_spins_above_it_unrelaxed_eV": {"2 μB": 4.16}}, "top_of_the_host's_phonon_bands_in_r²SCAN": "820 cm⁻¹, from the force constants of a perfect cell of 144 sites. Those lack the long-range field of the longest longitudinal optical waves, which may lie higher, or in a gap. Without that field a gap among the optical bands can also close, and a mode in it then isn't listed.", "local_modes": "In r²SCAN none was found about N#1, whose motion is shared among the host's own modes, or only weakly localised.", "light_atoms_in_r²SCAN": [{"atom": "N#1", "neighbours_Å": {"Ta#2": 1.976, "Hf#3": 2.171, "Hf#4": 2.229, "Hf#5": 2.249, "O#6": 2.555, "O#7": 2.611, "O#8": 2.623, "O#9": 2.71}, "principal_axes": [{"axis": "0.24 0.71 0.66", "force_constant_eV/Å²": 26.4, "own_wavenumber_cm⁻¹": 716, "quartiles_cm⁻¹": [620, 810, 810]}, {"axis": "0.24 0.62 -0.75", "force_constant_eV/Å²": 16.0, "own_wavenumber_cm⁻¹": 557, "quartiles_cm⁻¹": [470, 590, 610]}, {"axis": "0.94 -0.34 0.02", "force_constant_eV/Å²": 13.3, "own_wavenumber_cm⁻¹": 508, "quartiles_cm⁻¹": [420, 490, 570]}]}], "own_wavenumber_of_N#1_along_its_stiffest_axis": {"by_method_cm⁻¹": {"r²SCAN": 716, "HSE06": 716, "PBEsol": 697, "RPBE": 713}, "methods'_range_as_%_of_their_mean": 2.7}, "bonds_by_method_Å": {"N#1–Ta#2": {"r²SCAN": 1.976, "HSE06": 1.97, "PBEsol": 1.983, "RPBE": 1.98}}, "host_crystal": {"primitive_cell_Å": ["5.1136 0.0000 -0.0068", "0.0000 5.1816 0.0000", "-0.8647 0.0000 5.2237"], "supercell_matrices": {"96 sites": [[0, 0, -2], [2, 0, 1], [-1, -2, 0]]}}, "run_times": ["r²SCAN relaxation, force constants and local modes, in VASP, in the small cell (96 atoms): 1,390 s on 16 vCPUs (AMD EPYC).", "HSE06 relaxation and displacements, in VASP, in the small cell (96 atoms): 2,330 s on 32 vCPUs (AMD EPYC).", "PBEsol relaxation and displacements, in VASP, in the small cell (96 atoms): 529 s on 16 vCPUs (Intel Xeon).", "RPBE relaxation and displacements, in VASP, in the small cell (96 atoms): 926 s on 16 vCPUs (AMD EPYC).", "r²SCAN single point at another spin, in VASP, in the small cell (96 atoms): 246 s on 32 vCPUs (AMD EPYC)."]}